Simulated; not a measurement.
{"formula": "La6Cu2Sn7", "space_group": "C2/m", "property": "Bader charges", "method": {"name": "r²SCAN, with Bader's analysis of the density", "program": "our DFT code", "known_error": "In our tests on over 100 crystals, our DFT code's and VASP's mean charges of an element differed by 0.01 e in the median, and by about 0.3 e at most, in perchlorates, where our DFT code's match a calculation with all the electrons."}, "notes": ["Sites are numbered by element in the order of the structure's list, and are given only where an element's atoms differ by 0.05 e or more.", "A Bader charge is not an oxidation state: in a salt it's usually smaller, and in an alloy it also counts how the atoms share the space.", "Our own script averages the atoms' charges, and gives any maximum of the density on a bond between two like atoms of a non-metal or metalloid to those atoms.", "Electrons between the atoms, as in an electride, count as an atom's unless the density has a maximum there.", "The values leave out spin–orbit coupling."], "caution": "The crystal's structure or ground state is in some doubt; see the notes after the results.", "structure": {"cell": {"a": 14.925, "b": 4.692, "c": 12.189, "beta": 92.87}, "sites": [["La", "4i", 0.197, 0, 0.7994], ["La", "4i", 0.3624, 0, 0.4951], ["La", "4i", 0.4663, 0, 0.8057], ["Cu", "4i", 0.1688, 0, 0.0975], ["Sn", "2a", 0, 0, 0], ["Sn", "4i", 0.0154, 0, 0.6207], ["Sn", "4i", 0.18, 0, 0.3174], ["Sn", "4i", 0.3408, 0, 0.0197]], "relaxed_in": "r²SCAN", "starting_structure": "a guess, made by putting other elements into another crystal's structure, and relaxing or resizing it with learned potentials"}, "values": {"mean_charges_e": {"La": 1.35, "Cu": -0.44, "Sn": -1.03}, "charges_of_unlike_sites_e": {"La1": 1.37, "La2": 1.31, "La3": 1.36, "Sn1": -0.71, "Sn2": -1.24, "Sn3": -1.32, "Sn4": -0.69}, "mean_basin_volumes_Å3": {"La": 25.8, "Cu": 17.1, "Sn": 33.9}}, "ground_state": {"method": "r²SCAN", "program": "our DFT code", "energy_above_hull_meV_per_atom": 9, "magnetic_order": "ferromagnetic", "kind_of_order_is_decided_in_this_method": false}, "notes_on_the_results": {"notes": ["The remaining notes are on the crystal's structure and ground state.", "The magnetic order is undecided, since the lowest states are too close to rank with confidence. DFT often gives a metal weak moments that the real one lacks, so this one's may not be real."]}, "run_times": {"this_property": ["Our DFT code, r²SCAN single point with Bader charges (15 atoms, 225 k-points, spin-polarised): 2.0 min on 16 vCPUs (AMD EPYC)."]}}